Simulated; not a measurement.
{"formula": "SrAt3", "space_group": "P2_1/m", "property": "relaxed structure and formation energy", "method": {"name": "r²SCAN+rVV10", "program": "our DFT code", "known_error": "On layered crystals in our tests, it missed measured formation enthalpies by 0.08 eV per atom and volumes by 1.9% on average."}, "notes": ["The values with spin–orbit coupling rest on a further run, with no atom moved. All the others leave it out. In our tests on six compounds, our DFT code and VASP differed by 0.01 eV per atom on average in the coupling's effect on the formation energy.", "The hull is built from a list of measured and predicted phases of these elements, in the same method. Most of those were relaxed by a learned potential and then loosely by DFT, which in a few left the potential's cell as it was.", "The states at the Fermi level are averaged over about 0.1 eV.", "A label such as At1 counts that element's sites, in the structure's order.", "Nearly all the compounds of At from which the hull is built are copies of like elements' compounds, so a missing competing phase is likelier than usual.", "Spin–orbit coupling, left out unless a result names it, is strong in At. In our r²SCAN tests it raised four astatides' formation energies by 0.2 eV per At atom, lowered KAtF₄'s by as much, and narrowed the astatides' gaps by up to 0.9 eV.", "Astatine has no stable isotope, so this crystal is radioactive."], "values": {"formation_energy_eV_per_atom": -1.264, "energy_above_hull_meV_per_atom": 0, "band_gap_eV": 0.0, "states_at_fermi_level_per_eV_per_atom": 0.11, "unenhanced_sommerfeld_coefficient_mJ_per_K2_per_mol_of_atoms": 0.26, "density_g_per_cm3": 6.9, "volume_Å3_per_atom": 43.16, "magnetic_order": "none", "formation_energy_with_spin_orbit_eV_per_atom": -1.153, "band_gap_with_spin_orbit_eV": 0.0, "states_at_fermi_level_with_spin_orbit_per_eV_per_atom": 0.13, "dimensions_of_bonding": 2, "is_polar": false, "nearest_neighbours_Å": {"At–At": 3.33, "Sr–At": 3.4}, "neighbours": {"Sr": "8 At at 3.40 to 3.58 Å", "At1": "2 At at 3.33 and 3.36 Å and 2 Sr at 3.49 Å", "At2": "2 At at 3.33 and 3.36 Å and 2 Sr at 3.49 Å", "At3": "4 Sr (2 at 3.40, 1 at 3.57 and 1 at 3.58 Å)"}, "lowest_mixture_of_other_formulas": [{"formula": "SrAt2", "space_group": "P-3m1", "share_of_atoms": 0.75, "formation_energy_eV_per_atom": -1.669, "structure_is_by_analogy": true}, {"formula": "At", "share_of_atoms": 0.25}], "energy_above_that_mixture_meV_per_atom": -12}, "structure": {"cell": {"a": 6.683, "b": 4.718, "c": 11.078, "beta": 98.68}, "sites": [["Sr", "2e", 0.2077, 0.25, 0.3299], ["At", "2e", 0.0879, 0.25, 0.8479], ["At", "2e", 0.586, 0.25, 0.8485], ["At", "2e", 0.7365, 0.25, 0.4459]], "relaxed_in": "r²SCAN+rVV10", "before_relaxation": {"source": "a guess, made by putting other elements into another crystal's structure, with its cell estimated from like compounds, by learned potentials and a fit to DFT's volumes", "space_group": "P2_1/m", "cell": {"a": 6.672, "b": 4.814, "c": 11.564, "beta": 102.26}, "sites": [["Sr", "2e", 0.1961, 0.25, 0.334], ["At", "2e", 0.1135, 0.25, 0.8404], ["At", "2e", 0.6115, 0.25, 0.84], ["At", "2e", 0.7334, 0.25, 0.4474]]}}, "notes_on_the_results": {"notes": ["DFT reaches this structure both by itself and after a learned potential has taken the relaxation's first steps. No distortion of lower symmetry was looked for, except any that an order of spins or orbitals brings, so the crystal may be unstable against one.", "The strongest bonds, judged by their lengths, form layers, and the shortest contact between those is At–At at 4.40 Å.", "The formation energy is relative to fcc Sr (ferromagnetic in r²SCAN+rVV10, unlike the real metal; the moments lower that metal by about 8 meV per Sr atom) and solid At₂ (a calculated form, as the solid has never been made).", "Another structure of this formula, one built by analogy with a form of SrI₃, in space group P-1, lies 56 meV per atom above the crystal.", "The relaxed crystal is itself among the listed phases, one built by analogy with a form of SrBr₃.", "No moments survive from a start with parallel spins."]}, "run_times": {"relaxation_and_ground_state": ["The learned potential PET-MAD, first guess at the structure, which DFT may not use (8 atoms): 15 s on 4 vCPUs (AMD EPYC).", "Our DFT code, r²SCAN+rVV10 single point, 3 runs (8 atoms): from 39 s (108 k-points, light settings) to 2.6 min (32 k-points, spin-polarised) on 4 vCPUs (Intel Xeon), summing to 5.2 min.", "Our DFT code, r²SCAN+rVV10 single point (8 atoms, 108 k-points, spin-polarised, light settings): 29 s on 16 vCPUs (Intel Xeon).", "Our DFT code, r²SCAN+rVV10 relaxation, unconverged (8 atoms, 120 k-points, 31 steps): 7.7 min on 16 vCPUs (Intel Xeon).", "Our DFT code, r²SCAN+rVV10 relaxation, 4 runs (8 atoms): from 73 s (48 k-points, 6 steps) to 8.0 min (288 k-points, 14 steps) on 16 vCPUs (Intel Xeon), summing to 14 min.", "Our DFT code, r²SCAN+rVV10 single point with band energies (8 atoms, 144 k-points, bands at 190 k-points): 54 s on 16 vCPUs (Intel Xeon).", "Our DFT code, r²SCAN+rVV10 single point with density of states (8 atoms, 72 k-points, 576-point k-mesh for the density of states): 42 s on 16 vCPUs (Intel Xeon).", "Our DFT code, r²SCAN+rVV10+SOC single point with density of states (8 atoms, 72 k-points, 576-point k-mesh for the density of states): 12 min on 16 vCPUs (Intel Xeon).", "Together these used 10 vCPU-hours."]}}